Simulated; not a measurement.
{"formula": "ScSiSe3", "space_group": "R-3", "property": "band gap", "method": {"name": "HSE06, without phonons or spin–orbit coupling, but for the values that name the coupling", "program": "dft", "known_error": "In our tests on 150 semiconductors to which it gave 1 to 4 eV, HSE06 missed the measured gap by 0.3 eV on average, and was up to about 1 eV too narrow in ionic ones."}, "notes": ["HSE06's band edges were sought on its k-mesh, at points where the ground state's bands lie at or near their edges, and where its own levels pointed to a narrower gap. So a place that symmetry doesn't fix is usually taken from those bands, and is only rough.", "Coordinates of k are in the reciprocal axes of the conventional cell."], "values": {"band_gap_eV": 2.03, "gap_type": "indirect", "valence_top_at": "zone-boundary point k = (0, 0.5, 1)", "conduction_bottom_at": "near k = (0.33, 0.33, 0)", "least_direct_gap_eV": 2.15, "least_direct_gap_at": "near k = (0.69, −0.37, 0.14)", "band_gap_with_spin_orbit_eV": 2.02}, "structure": {"cell": {"a": 6.492, "c": 19.975}, "sites": [["Sc", "6c", 0, 0, 0.1664], ["Si", "6c", 0, 0, 0.4437], ["Se", "18f", -0.0004, 0.34, 0.5857]], "relaxed_in": "r²SCAN+rVV10", "starting_structure": "a guess, made by putting other elements into another crystal's structure, and relaxing or resizing it with learned potentials"}, "ground_state": {"method": "r²SCAN+rVV10", "program": "dft", "energy_above_hull_meV_per_atom": 0, "band_gap_eV": 1.46, "magnetic_order": "none"}, "notes_on_the_results": {"notes": ["The gap with spin–orbit coupling is HSE06's, less the 0.01 eV that the coupling takes from the gap in r²SCAN on this structure."]}, "run_times": {"this_property": ["HSE06 single point with band energies (10 atoms, 81 k-points, bands at 3 k-points): 84 s on 16 vCPUs (AMD EPYC).", "r²SCAN single point, 2 runs (10 atoms): 4 s (50 k-points) and 11 s (196 k-points) on 4 vCPUs (AMD EPYC).", "r²SCAN single point with band energies, 3 runs (10 atoms, 50 k-points): from 5 s (bands at 15 k-points) to 10 s (bands at 65 k-points) on 4 vCPUs (AMD EPYC), summing to 23 s.", "r²SCAN+SOC single point with band energies (10 atoms, 50 k-points, with a search for the band edges): 2.7 min on 16 vCPUs (AMD EPYC).", "Together these used 68 vCPU-minutes.", "Of these, the runs added for a study of the band edges with spin–orbit coupling used 45 vCPU-minutes."]}}